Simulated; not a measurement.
{"formula": "AcSCl", "space_group": "P2_1/c", "property": "orbital make-up of the electronic states", "method": {"name": "r²SCAN+rVV10, with Löwdin's projections of the states", "program": "our DFT code", "known_error": "In our tests on 61 crystals, our DFT code and VASP agreed within 0.05 eV on a centre and 1 point on a share nine times in ten, but another choice of orbitals often changes a share by 10 to 60% of itself, and typically moves a centre by 0.1 eV, or by 0.3 for an early metal's d and 0.7 for a metal's p."}, "notes": ["Our DFT code projects the states on free atoms' orbitals, made orthogonal by Löwdin's method, and our own script averages over energy, so counts and shares are approximate.", "A shell's centre is the mean energy of the middle 80% of its filled states, over all its element's atoms, and its marks are the means around their 10% and 90% points. Its count includes its share of the bonds, so a formally empty shell has one too.", "Energies are from the valence-band top, and states are counted down to −12 eV, or −17 for Ac 6d, S 3p and Cl 3p. A shell may have gaps between its marks, so its centre is a mean and needn't be a level. Weight in a distant band can pull a mark far out, and the centre too.", "The shares of the highest filled and the lowest empty state are means over any states that are degenerate with them. Those within 0.3 eV can differ, since a flatter band nearby can outweigh that state.", "The rest of the states lies in shells that aren't named, such as most elements' outer s, or in no orbital, as between the atoms. Most metals' empty p shells aren't projected on, so their neighbours' counts and shares take in part of that weight.", "The d shell of Ac is wide enough to take in part of the neighbours' states, so its weight in the filled states can be too high.", "The f shell of Ac is empty in the free atom, so its count is mixed in from other states, and its weight in the filled states depends much on the projection.", "r²SCAN puts the empty f levels of Ac too low, so their share of the lowest empty states can be too high.", "The values leave out spin–orbit coupling.", "The remaining notes are on the crystal's structure and ground state.", "The gap in r²SCAN+rVV10 is typically 20 to 30% too narrow, by our tests."], "caution": "The crystal's structure or ground state is in some doubt; see the notes after the results.", "values": {"filled_shells": {"Ac 6d": {"electrons_per_atom": 1.7, "centre_eV": null, "lower_mark_eV": null, "upper_mark_eV": -0.8}, "Ac 5f": {"electrons_per_atom": 0.4, "centre_eV": -1.92, "lower_mark_eV": -7.8, "upper_mark_eV": -0.3}, "S 3p": {"electrons_per_atom": 4.6, "centre_eV": -1.11, "lower_mark_eV": -2.4, "upper_mark_eV": -0.2}, "Cl 3p": {"electrons_per_atom": 5.4, "centre_eV": -2.89, "lower_mark_eV": -3.6, "upper_mark_eV": -1.8}}, "shares_within_0.3_eV_of_the_valence_band_top_percent": {"S 3p": 82, "Ac 6d": 6, "Ac 5f": 6, "Cl 3p": 2, "the rest": 3}, "shares_within_0.3_eV_of_the_conduction_band_bottom_percent": {"Ac 6d": 78, "Ac 5f": 8, "S 3p": 5, "Cl 3p": 2, "the rest": 8}, "shares_of_the_highest_filled_state_percent": {"S 3p": 86, "Ac 5f": 6, "Ac 6d": 5, "Cl 3p": 2, "the rest": 3}, "shares_of_the_lowest_empty_state_percent": {"Ac 6d": 81, "Ac 5f": 8, "S 3p": 4, "Cl 3p": 2, "the rest": 6}}, "structure": {"cell": {"a": 7.297, "b": 7.153, "c": 7.351, "beta": 101.17}, "sites": [["Ac", "4e", 0.1967, 0.0352, 0.2896], ["S", "4e", 0.0461, 0.7511, 0.0106], ["Cl", "4e", 0.4587, 0.2133, 0.6219]], "relaxed_in": "r²SCAN+rVV10", "starting_structure": "a guess, made by putting other elements into another crystal's structure, and relaxing or resizing it with learned potentials"}, "ground_state": {"method": "r²SCAN+rVV10", "program": "our DFT code", "energy_above_hull_meV_per_atom": 21, "magnetic_order": "none"}, "notes_on_the_results": {"notes": ["Part of Ac 6d lies far down, among the s bands, which pull its lower mark down to −12.9 eV, and can pull its centre too, which comes out at −3.61 eV, so neither is given as a value.", "The remaining notes are on the crystal's structure and ground state.", "Started from a learned potential's guess instead, DFT relaxes the crystal into another form, with space group P4/nmm and 29.52 Å³ per atom, which is 8 meV per atom lower.", "Another structure of this formula, one from our own calculations in space group R-3m, lies 21 meV per atom below the crystal."]}, "run_times": {"this_property": ["Our DFT code, r²SCAN+rVV10 single point with density of states (12 atoms, 4×4×4 k-mesh, 8×8×8 k-mesh for the density of states): 88 s on 16 vCPUs (Intel Xeon)."]}}